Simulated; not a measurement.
{"title": "Diffusion of Sn through ordered TiTaN₂, as an interstitial", "series": ["Guests in ordered TiTaN₂, between the sites", "Sn in conducting nitrides, between the sites"], "method": "Plane-wave PAW DFT in our DFT code, in a neutral periodic cell of the ideal crystal, of fixed size, at 0 K, with no zero-point energy or spin–orbit coupling. The learned potential PET-OMat-S 1.0 proposed starting structures, and gives none of the values. r²SCAN relaxed them with quicker settings: a 2×2×2 k-mesh, a smearing of 0.2 eV, coarser grids, larger cores for a host's late metals, and plane waves that fade out around 390 eV. r²SCAN's energies are single points at those structures, on a 6×6×6 mesh (interpolated from a coarser one) with that cutoff at 510 eV and a search for lower electronic and magnetic states, and are extrapolated from a smearing of 0.1 eV to none. PBEsol, RPBE and optB86b-vdW gave single points on the coarse mesh, with spin only where r²SCAN has moments and with those structures stretched to each one's own lattice, and take r²SCAN's correction for the mesh. Tantalum has 13 valence electrons.", "search": "The potential found 43 forms and tried 142 paths between them. r²SCAN then made 28 relaxations, screened the saddles that could matter by single points, and made 25 climbing-image elastic bands, from bent starts. No saddle's vibrations were calculated. The search lets the guest push out a host atom that stays near, but adds no other defect to the ideal crystal. This is diffusion through the perfect lattice, while in a real film grain boundaries are often much faster.", "definitions": "The migration barrier is the highest saddle of the lowest path found on which the guest can travel without end, over the defect's lowest form. The highest saddle over the guest's own element is the solution energy plus the barrier. The guest comes from white (β) Sn. A relaxation volume is by how much the defect would swell the crystal at a fixed shape (which the bulk modulus also assumes), and directions are on the conventional cell's three axes.", "known_errors": "Interstitials' barriers in compounds haven't been checked against measurements. In tests, a final mesh 1.6 times as dense moved 9 barriers by 0.01 eV on average (0.4% of their size, and 0.03 eV at most), and 21 vacancies' formation energies by 0.03 eV on average (1.4% of their size, and 0.13 eV at most). Cells of twice the size moved 14 barriers by 0.09 eV on average (3.0% of their size, and 0.39 eV at most), and 12 vacancies' formation energies by 0.07 eV on average (2.3% of their size, and 0.29 eV at most). VASP in our DFT code's place moved 7 barriers by 0.01 eV on average (0.3% of their size, and 0.02 eV at most), and 4 vacancies' formation energies by 0.01 eV on average (0.3% of their size, and 0.02 eV at most). The search can miss a lower path or form. Of 53 routes that a test searched again, twice as hard and with other potentials, 4 ended with a saddle or a resting form over 0.1 eV lower, and 2 with one that much higher, by up to 23% of the barrier. ", "host": {"name": "ordered TiTaN₂", "structure": "rock salt with its two metals in the γ-LiFeO₂ order, as a model of the random alloy", "space_group": "I4_1/amd (141)", "r²SCAN lattice constants, Å": [4.319, 4.319, 8.647], "r²SCAN bulk modulus, GPa": 322, "supercell": "128 sites, at least 12.22 Å from their images", "formation energy, eV per atom": {"r²SCAN": -1.5, "PBEsol": -1.53, "RPBE": -1.12, "optB86b-vdW": -1.53}, "r²SCAN mean Bader charges, e": {"Ti": 1.74, "Ta": 2.06, "N": -1.9}}, "values": {"migration barrier, eV": {"r²SCAN": 1.51, "PBEsol": 1.68, "RPBE": 1.39, "optB86b-vdW": 1.61}, "solution energy, eV": {"r²SCAN": 12.77, "PBEsol": 13.32, "RPBE": 12.38, "optB86b-vdW": 12.94}, "highest saddle over the guest's own element, eV": {"r²SCAN": 14.28, "PBEsol": 15.01, "RPBE": 13.77, "optB86b-vdW": 14.55}, "directions": "That barrier is for travel along [1 0 0] or any equivalent.", "migration barrier in all three dimensions, eV": {"r²SCAN": 1.53, "PBEsol": 1.91, "RPBE": 1.58, "optB86b-vdW": 1.77}, "with the guest never resting on a host atom's site": {"lowest such form over the lowest of all, eV": {"r²SCAN": 0.34, "PBEsol": 0.38, "RPBE": 0.2, "optB86b-vdW": 0.37}, "migration barrier from that form, eV": {"r²SCAN": 1.99, "PBEsol": 1.83, "RPBE": 1.98, "optB86b-vdW": 1.84}}, "agreement": "r²SCAN, PBEsol, RPBE and optB86b-vdW put the migration barrier from 1.39 to 1.68 eV, a spread of 19% of r²SCAN's value."}, "rates": {"about": "Each is log₁₀ of a rate in s⁻¹, as ν exp(−E/kT) with that functional's energy. ν is 3.3 THz, the frequency in a sine-shaped well of the limiting hop's r²SCAN height, length and mass. That leaves out the entropy and the number of equivalent hops, which can add two or more decades, and an error of 0.1 eV is 0.75 decades at 400 °C.", "one interstitial's passages over the highest saddle": {"100 °C": {"r²SCAN": -7.9, "PBEsol": -10.2, "RPBE": -6.3, "optB86b-vdW": -9.2}, "400 °C": {"r²SCAN": 1.2, "PBEsol": -0.1, "RPBE": 2.1, "optB86b-vdW": 0.5}, "800 °C": {"r²SCAN": 5.4, "PBEsol": 4.6, "RPBE": 6.0, "optB86b-vdW": 5.0}}}, "the lowest form, in r²SCAN": {"form": "The guest is on a site of N, 0.54 Å from its centre. Empty or shared site: Ti (1.6 Å from the guest). An atom of Ti (2.4 Å from the guest) lies off the sites, 1.91 Å from an atom of N. An atom of N (2.6 Å from the guest) lies off the sites, 1.91 Å from an atom of Ti.", "guest's nearest atoms' distances, Å": {"Ti": [2.43, 2.48, 2.57], "Ta": [2.52, 2.58, 2.7], "N": [2.57, 2.88, 2.96, 3.03, 3.03, 3.04, 3.13]}, "guest's Bader charge, e": -0.78, "guest's Bader volume, Å³": 18.9, "guest's moment, μB": 0.0, "relaxation volume, Å³": 33.5, "atoms around the guest (x y z from it, Å)": "Ti 0.64 0.63 -2.26; Ti -2.38 0.24 0.65; Ta 0.11 -2.42 0.70; Ti 2.51 -0.04 0.56; N -0.62 -0.81 -2.36; Ta 0.23 2.49 0.65; Ta 0.19 0.10 2.69; N -2.47 0.11 -1.47; N 0.31 -2.55 -1.46; N 0.24 2.49 -1.69; N -2.07 -2.13 0.59; N 2.51 0.14 -1.71; N -2.01 2.33 0.56; N 2.28 -2.16 0.60; Ta -1.96 -2.01 -1.58; Ta -1.92 2.11 -1.60; N 2.35 2.24 0.57; N -2.03 0.08 2.69; N 0.16 -2.04 2.78"}, "the highest saddle, in r²SCAN": {"on a hop in which": "the guest moves 1.56 Å, an atom of N moves 1.42 Å and an atom of Ti moves 1.13 Å", "guest's nearest atoms' distances, Å": {"N": [2.23, 2.38, 2.55, 2.88], "Ti": [2.4, 2.43], "Ta": [2.55, 2.71, 2.78]}, "guest's Bader charge, e": -0.08, "guest's Bader volume, Å³": 16.6, "guest's moment, μB": 0.0, "relaxation volume, Å³": 36.4, "atoms around the guest (x y z from it, Å)": "N -1.65 -0.99 -1.14; N 1.23 -0.07 2.04; Ti 1.95 -0.88 -1.08; Ti -1.11 -0.17 2.16; Ta -0.99 2.28 -0.53; N 1.25 2.18 -0.39; Ta -0.76 -2.58 -0.34; Ta -0.75 -0.11 -2.67; N -0.88 2.06 1.81; Ta 1.27 -2.18 1.61; Ta 1.35 2.05 1.78; N 1.39 -2.69 -0.52; Ti -3.10 -0.07 -0.38; N -0.91 -2.36 1.84; N 1.38 -0.18 -2.83; Ti 1.27 2.02 -2.47; N -0.87 2.00 -2.68"}, "path": {"about": "Energies here are r²SCAN's with the quicker settings, over form A, which is the lowest with the final ones. These hops can be repeated without end, and each round advances the guest by 4.32 Å along [1 0 0] on average.", "forms": {"A": {"energy, eV": 0.0, "form": "The guest is on a site of N, 0.54 Å from its centre. Empty or shared site: Ti (1.6 Å from the guest). An atom of Ti (2.4 Å from the guest) lies off the sites, 1.91 Å from an atom of N. An atom of N (2.6 Å from the guest) lies off the sites, 1.91 Å from an atom of Ti."}, "B": {"energy, eV": 0.38, "form": "The guest is on a site of N, 0.31 Å from its centre. Empty or shared site: N (2.8 Å from the guest). An atom of N (2.8 Å from the guest) lies off the sites, 1.37 Å from an atom of N. An atom of N (2.9 Å from the guest) lies off the sites, 1.37 Å from an atom of N."}, "C": {"energy, eV": 0.38, "form": "The guest is on a site of N, 0.66 Å from its centre. Empty or shared sites: Ti (1.7 Å from the guest), Ti (1.8 Å from the guest), N (2.4 Å from the guest). An atom of N (2.4 Å from the guest) lies off the sites, 1.96 Å from an atom of Ti. An atom of Ti (2.4 Å from the guest) lies off the sites, 1.95 Å from an atom of N. An atom of Ti (2.4 Å from the guest) lies off the sites, 1.96 Å from an atom of N. An atom of N (2.5 Å from the guest) lies off the sites, 1.95 Å from an atom of Ti."}, "D": {"energy, eV": 0.25, "form": "The guest is on a site of N, 0.56 Å from its centre. Empty or shared site: Ti (1.7 Å from the guest). An atom of N (2.5 Å from the guest) lies off the sites, 1.91 Å from an atom of Ti. An atom of Ti (2.5 Å from the guest) lies off the sites, 1.91 Å from an atom of N."}, "E": {"energy, eV": 0.45, "form": "The guest is on a site of N, 0.34 Å from its centre. Empty or shared site: N (2.8 Å from the guest). An atom of N (2.6 Å from the guest) lies off the sites, 1.37 Å from an atom of N. An atom of N (3.0 Å from the guest) lies off the sites, 1.37 Å from an atom of N."}, "F": {"energy, eV": 0.84, "form": "The guest is on a site of N, 0.14 Å from its centre. Empty or shared site: N (3.1 Å from the guest). An atom of N (2.0 Å from the guest) lies off the sites, 1.92 Å from an atom of Ti. An atom of N (4.1 Å from the guest) lies off the sites, 1.82 Å from an atom of Ti."}, "G": {"energy, eV": 0.71, "form": "The guest is on a site of N, 0.42 Å from its centre. An atom of N (2.0 Å from the guest) lies off the sites, 1.93 Å from an atom of Ti."}, "H": {"energy, eV": 0.66, "form": "The guest lies off the sites, 0.82 Å from the nearest. Empty or shared site: Ti (0.8 Å from the guest). An atom of Ti (2.3 Å from the guest) lies off the sites, 1.94 Å from an atom of N."}, "I": {"energy, eV": 0.68, "form": "The guest is on a site of Ti, 0.3 Å from its centre. Empty or shared site: Ti (3.3 Å from the guest). An atom of Ti (2.4 Å from the guest) lies off the sites, 2.0 Å from an atom of N. An atom of Ti (4.2 Å from the guest) lies off the sites, 1.95 Å from an atom of N."}, "J": {"energy, eV": 0.64, "form": "The guest is on a site of Ti, 0.18 Å from its centre. Empty or shared site: Ti (2.9 Å from the guest). An atom of Ti (3.1 Å from the guest) lies off the sites, 1.95 Å from an atom of N. An atom of Ti (3.1 Å from the guest) lies off the sites, 1.95 Å from an atom of N."}}, "hops": [{"from": "A", "to": "B", "in which": "an atom of N moves 1.11 Å", "top, eV": 0.86}, {"from": "B", "to": "A", "in which": "an atom of N moves 1.07 Å", "top, eV": 0.85}, {"from": "A", "to": "C", "in which": "an atom of N moves 1.04 Å", "top, eV": 0.74}, {"from": "C", "to": "D", "in which": "an atom of N moves 0.99 Å", "top, eV": 0.67}, {"from": "D", "to": "E", "in which": "an atom of N moves 0.96 Å", "top, eV": 1.27}, {"from": "E", "to": "F", "in which": "an atom of N moves 1.11 Å and an atom of N moves 0.93 Å", "top, eV": 1.45}, {"from": "F", "to": "G", "in which": "an atom of N moves 0.94 Å", "top, eV": 1.33}, {"from": "G", "to": "H", "in which": "the guest moves 1.56 Å, an atom of N moves 1.42 Å and an atom of Ti moves 1.13 Å", "top, eV": 1.57}, {"from": "H", "to": "I", "in which": "an atom of Ti moves 0.85 Å", "top, eV": 1.29}, {"from": "I", "to": "J", "in which": "an atom of Ti moves 1.33 Å and an atom of Ti moves 1.29 Å", "top, eV": 1.44}, {"from": "J", "to": "J", "in which": "an atom of Ti moves 1.26 Å and an atom of Ti moves 1.11 Å", "top, eV": 1.06}, {"from": "J", "to": "I", "in which": "an atom of Ti moves 1.33 Å and an atom of Ti moves 1.29 Å", "top, eV": 1.44}, {"from": "I", "to": "H", "in which": "an atom of Ti moves 0.85 Å", "top, eV": 1.29}, {"from": "H", "to": "G", "in which": "the guest moves 1.56 Å, an atom of N moves 1.42 Å and an atom of Ti moves 1.13 Å", "top, eV": 1.57}, {"from": "G", "to": "F", "in which": "an atom of N moves 0.94 Å", "top, eV": 1.33}, {"from": "F", "to": "E", "in which": "an atom of N moves 1.11 Å and an atom of N moves 0.93 Å", "top, eV": 1.45}, {"from": "E", "to": "D", "in which": "an atom of N moves 0.96 Å", "top, eV": 1.27}, {"from": "D", "to": "C", "in which": "an atom of N moves 0.99 Å", "top, eV": 0.67}, {"from": "C", "to": "A", "in which": "an atom of N moves 1.04 Å", "top, eV": 0.74}]}, "run_times": ["r²SCAN relaxation of the perfect supercell, in our DFT code (128 atoms): 82 s on 16 vCPUs (AMD EPYC).", "r²SCAN single points at the full cutoff, on the fine mesh with a search for lower electronic states, and on the coarse mesh, in our DFT code (128 atoms): 733 s on 32 vCPUs (AMD EPYC).", "single points in PBEsol, RPBE, optB86b-vdW, in our DFT code (128 atoms): 118 s on 8 vCPUs (AMD EPYC).", "relaxations of a reference crystal or molecule in each functional, in our DFT code, 10 runs (1 to 8 atoms): 5 to 110 s each on 8 vCPUs (AMD EPYC).", "a search for forms and paths with the learned potential PET-OMat-S 1.0, which only proposes structures, 2 runs (129 atoms): 1,637 to 1,949 s each on 8 vCPUs (AMD EPYC).", "a stretch of the search for the lowest path, which is many r²SCAN relaxations and elastic bands, in our DFT code (129 atoms): 778 s on one H100.", "r²SCAN single points at the full cutoff, on the fine mesh with a search for lower electronic states, and on the coarse mesh, in our DFT code, 9 runs (129 atoms): 45 to 57 s each on one H100.", "single points in PBEsol, RPBE, optB86b-vdW, in our DFT code (129 atoms): 54 s on one H100."]}